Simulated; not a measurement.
{"property": "local vibrational modes of a defect", "host": "wurtzite AlN", "formula": "AlN", "defect": "B on a site of Al paired with Zr on a site of Al", "symbol": "B_Al–Zr_Al", "charge": "-1", "space_group_of_the_host": "P6_3mc", "series": ["Local modes of B on a site of Al paired with another defect, in wurtzite AlN", "Local modes of B_Al–Zr_Al in wurtzite AlN, by charge", "Local modes of B_Al–Zr_Al(-1) across hosts"], "method": "Every value is calculated by DFT, and not measured, in the plane-wave PAW program VASP 6.6.1, and is in the meta-GGA r²SCAN unless it's under another method's name. The cell has 72 sites, on the lattice of r²SCAN in our DFT code, with one mean-value k-point, a cutoff of 500 eV and the PAW files Al, B_GW, N_GW_new and Zr_sv_GW. Its charge has a uniform background, and its forces no correction for that. Each run began with a rough one in PBEsol, from neutral atoms, whose mismatch in charge can set off a BRMIX warning there. The form and spin that it starts from were the lowest at this charge in HSE06, in a search of many sites, shapes and spins in our DFT code, on an earlier build, in which this charge is stable for some Fermi levels. That leaves out states whose carrier spreads into the host's bands. Such a search misses a lower form in about 4% of cases. r²SCAN relaxed that start, and moved the light atom (B#1) by ±0.02 Å along three axes. The other force constants began as the perfect supercell's in r²SCAN, with guessed springs for new bonds. Those that a local mode needs were then calculated, by further moves along it, until at least 95% of it lay along calculated moves. That analysis is by our own code. To compare methods, the screened hybrid HSE06 and the GGAs PBEsol and RPBE were each set to relax the defect in that cell, and to move it there along the highest of those modes, up to three (only the highest of a degenerate set), allowing for a small change in their shape. All keep that one lattice. Each method's own would change its values. There is no dispersion term, spin–orbit coupling, temperature or zero-point expansion of the lattice.", "lab_check": "For modes of heavier atoms, r²SCAN passed a check against 45 measured lines in semiconductors, with none in an oxide. It found no mode for one. Its harmonic values of the rest were 2.0% off on average and 9% at worst, and its changes between defects in one host were 8% off, with the right sign in 269 of the 270 that were over 3%. HSE06 was about 2% off, and PBEsol and RPBE 3 to 4% too low. Over both H and heavier atoms, 45 isotope shifts were 4.6% off. Most of the measured lines were read in abstracts, reviews and tables, and no mode in a gap of the host's bands was among them.", "known_error": "In 95 defects in oxides, nitrides and other crystals with wide gaps, a cell of about twice this size changed local modes by 0.5% on average and 2.6% at most, but for one that relaxed otherwise. A 2×2×2 k-mesh changed those of about 120 defects by 0.2% on average and 3% at most. Harder PAW files at 950 eV changed 115 defects' modes by 0.5% on average and 7% at most. Moving every atom changed three defects' by at most 0.2%. A mode near a band's edge can count as local in one cell and not in another, and one can be missed if it's weakly localised, above all in a gap, or if it lies mostly on a displaced neighbour. Under 1,000 cm⁻¹ HSE06's values, which come from its forces, are now and then rough. ", "definitions": "A local mode here lies outside the perfect crystal's phonon bands (over 1% above their top, or in a gap and 2.5% clear of them), and has at least 30% of its kinetic energy on the light atoms and their neighbours. The defect's other atoms may have modes of their own, which are given apart, and only where they were calculated and lie over 2% above the bands. The point group is that of the atoms within about 3 Å of the defect, to 0.05 Å. Modes that it makes degenerate are given as one, at their mean, since the cell's shape and its k-points can split them, and can lower the point group too. Wavenumbers are harmonic unless they're called anharmonic, and are for each element's commonest isotope. Whether a mode shows in infrared absorption or Raman scattering isn't calculated. A light atom's force constants and own wavenumbers are with every other atom held, along its three principal axes, and aren't lines of a spectrum. Its quartiles are those of the wavenumbers among which its kinetic energy along that axis is shared once all atoms move. Inside the host's bands these are rough, since they rest mostly on the perfect crystal's force constants, and are no sharp lines. A small v is a vacancy.", "structure_in_r²SCAN": {"shape": "One B lies 0.57 Å from a 4-fold site of Al, with 3 N at 1.44 to 1.54 Å. One Zr lies 0.46 Å from a 4-fold site of Al, with 5 N at 2.12 to 2.62 Å. Those two atoms are 2.99 Å apart.", "point_group": "Cs", "atoms_Å": {"B#1": "0.000 0.000 0.000", "N#2": "0.097 -0.058 1.437", "N#3": "0.393 1.357 -0.617", "N#4": "-0.984 -1.015 -0.621", "Zr#5": "1.849 -1.068 2.087"}, "largest_force_left_eV/Å": 0.002}, "electrons_in_r²SCAN": {"net_spin_μB": 2, "moments_in_the_atoms'_spheres_μB": {"Zr#5": 0.6}, "least_gap_within_one_spin_at_the_k_point_eV": 1.34, "energies_of_other_net_spins_above_it_unrelaxed_eV": {"0 μB, with every electron paired (opposed spins weren't tried, and may lie lower)": 0.67, "4 μB": 4.73}}, "top_of_the_host's_phonon_bands_in_r²SCAN": "898 cm⁻¹, from the force constants of a perfect cell of 160 sites. Those lack the long-range field of the longest longitudinal optical waves, which may lie higher, or in a gap. Without that field a gap among the optical bands can also close, and a mode in it then isn't listed.", "local_modes": [{"r²SCAN_wavenumber_cm⁻¹": 1135, "degeneracy": 1, "lies": "26% above the host's phonon bands", "motion": "It mainly stretches N#2–B#1.", "shares_of_its_kinetic_energy": {"B#1": 0.62, "N#2": 0.34}, "moves_for_a_longest_of_1": {"B#1": "-0.13 0.08 -0.99", "N#2": "0.05 -0.03 0.65", "N#3": "0.01 0.00 0.10", "N#4": "0.00 -0.01 0.10"}, "changes_of_bonds_with_those_moves": {"B#1–N#2": 1.65, "B#1–N#3": -0.47, "B#1–N#4": -0.46}, "direction_of_B#1's_move": "9° from the c axis", "isotopes_in_r²SCAN": [{"change": "¹⁰B in place of ¹¹B at B#1", "wavenumber_cm⁻¹": 1170, "shift_cm⁻¹": 34.9}, {"change": "¹⁵N in place of ¹⁴N at N#2", "wavenumber_cm⁻¹": 1122, "shift_cm⁻¹": -12.5}], "by_method_cm⁻¹": {"r²SCAN": 1135, "HSE06": 1148, "PBEsol": 1100, "RPBE": 1107}, "methods'_range_as_%_of_their_mean": 4.2}, {"r²SCAN_wavenumber_cm⁻¹": 943, "degeneracy": 1, "lies": "5% above the host's phonon bands, but so near them that the longest longitudinal optical waves, which the cell lacks, may reach it", "shares_of_its_kinetic_energy": {"B#1": 0.53, "N#3": 0.12, "N#4": 0.1, "N#2": 0.03}, "moves_for_a_longest_of_1": {"B#1": "-0.50 -0.87 -0.01", "N#2": "0.10 0.17 0.02", "N#3": "0.18 0.35 -0.14", "N#4": "0.19 0.31 0.12"}, "changes_of_bonds_with_those_moves": {"B#1–N#3": 1.3, "B#1–N#4": -1.27}, "direction_of_B#1's_move": "90° from the c axis", "isotopes_in_r²SCAN": [{"change": "¹⁰B in place of ¹¹B at B#1", "wavenumber_cm⁻¹": 969, "shift_cm⁻¹": 25.7}], "by_method_cm⁻¹": {"r²SCAN": 943, "HSE06": 972, "PBEsol": 939, "RPBE": 939}, "methods'_range_as_%_of_their_mean": 3.5}], "light_atoms_in_r²SCAN": [{"atom": "B#1", "neighbours_Å": {"N#2": 1.442, "N#3": 1.542, "N#4": 1.544}, "principal_axes": [{"axis": "0.13 -0.09 0.99", "force_constant_eV/Å²": 37.1, "own_wavenumber_cm⁻¹": 958, "quartiles_cm⁻¹": [580, 1130, 1130]}, {"axis": "0.50 0.87 0.01", "force_constant_eV/Å²": 25.7, "own_wavenumber_cm⁻¹": 796, "quartiles_cm⁻¹": [520, 940, 940]}, {"axis": "0.85 -0.49 -0.16", "force_constant_eV/Å²": 12.6, "own_wavenumber_cm⁻¹": 558, "quartiles_cm⁻¹": [420, 490, 690]}]}], "bonds_by_method_Å": {"B#1–N#2": {"r²SCAN": 1.442, "HSE06": 1.444, "PBEsol": 1.456, "RPBE": 1.455}}, "host_crystal": {"primitive_cell_Å": ["3.1071 0.0000 0.0000", "-1.5536 2.6908 0.0000", "0.0000 0.0000 4.9789"], "supercell_matrices": {"72 sites": [[-3, -1, -1], [3, 1, -1], [0, -3, 1]]}}, "run_times": ["r²SCAN relaxation, force constants and local modes, in VASP, in the small cell (72 atoms): 3,134 s on 16 vCPUs (Intel Xeon).", "HSE06 relaxation and displacements, in VASP, in the small cell (72 atoms): 1,949 s on 32 vCPUs (AMD EPYC).", "PBEsol relaxation and displacements, in VASP, in the small cell (72 atoms): 483 s on 16 vCPUs (Intel Xeon).", "RPBE relaxation and displacements, in VASP, in the small cell (72 atoms): 454 s on 16 vCPUs (AMD EPYC).", "r²SCAN single point at another spin, in VASP, in the small cell, 2 runs (72 atoms): 49 to 199 s each on 16 vCPUs (AMD EPYC)."]}